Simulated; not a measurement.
{"formula": "La4RuAu3", "space_group": "Pm", "property": "Bader charges", "method": {"name": "r²SCAN, with Bader's analysis of the density", "program": "our DFT code", "known_error": "In our tests on over 100 crystals, our DFT code's and VASP's mean charges of an element differed by 0.01 e in the median, and by about 0.3 e at most, in perchlorates, where our DFT code's match a calculation with all the electrons."}, "notes": ["Sites are numbered by element in the order of the structure's list, and are given only where an element's atoms differ by 0.05 e or more.", "A Bader charge is not an oxidation state: in a salt it's usually smaller, and in an alloy it also counts how the atoms share the space.", "Our own script averages the atoms' charges, and gives any maximum of the density on a bond between two like atoms of a non-metal or metalloid to those atoms.", "Electrons between the atoms, as in an electride, count as an atom's unless the density has a maximum there.", "The values leave out spin–orbit coupling."], "values": {"mean_charges_e": {"La": 1.37, "Ru": -1.35, "Au": -1.37}, "charges_of_unlike_sites_e": {"La1": 1.49, "La2": 1.17, "La3": 1.39, "La4": 1.42, "Au1": -1.31, "Au2": -1.47, "Au3": -1.34}, "mean_basin_volumes_Å3": {"La": 23.7, "Ru": 28.0, "Au": 30.6}}, "structure": {"cell": {"a": 5.834, "b": 4.782, "c": 7.696, "beta": 92.89}, "sites": [["La", "1a", 0, 0, 0], ["La", "1a", 0.2498, 0, 0.5225], ["La", "1b", 0.5003, 0.5, 0.8651], ["La", "1b", 0.7194, 0.5, 0.3887], ["Ru", "1a", 0.6366, 0, 0.6453], ["Au", "1a", 0.5164, 0, 0.1508], ["Au", "1b", -0.0076, 0.5, 0.7376], ["Au", "1b", 0.2104, 0.5, 0.2261]], "relaxed_in": "r²SCAN", "starting_structure": "a guess, made by putting other elements into another crystal's structure, and relaxing or resizing it with learned potentials"}, "ground_state": {"method": "r²SCAN", "program": "our DFT code", "energy_above_hull_meV_per_atom": 0, "magnetic_order": "none"}, "run_times": {"this_property": ["Our DFT code, r²SCAN single point with Bader charges (8 atoms, 420 k-points): 21 s on 16 vCPUs (AMD EPYC)."]}}